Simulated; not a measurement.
{"formula": "Sc2IrPd3Si4", "space_group": "P-4m2", "property": "orbital make-up of the electronic states", "method": {"name": "r²SCAN, with Löwdin's projections of the states", "program": "our DFT code", "known_error": "In our tests on 61 crystals, our DFT code and VASP agreed within 0.05 eV on a centre and 1 point on a share nine times in ten, but another choice of orbitals often changes a share by 10 to 60% of itself, and typically moves a centre by 0.1 eV, or by 0.3 for an early metal's d and 0.7 for a metal's p."}, "notes": ["Our DFT code projects the states on free atoms' orbitals, made orthogonal by Löwdin's method, and our own script averages over energy, so counts and shares are approximate.", "A shell's centre is the mean energy of the middle 80% of its filled states, over all its element's atoms, and its marks are the means around their 10% and 90% points. Its count includes its share of the bonds, so a formally empty shell has one too.", "Energies are from the Fermi level, and states are counted down to −12 eV, or −17 for Sc 3d and Si 3p. A shell may have gaps between its marks, so its centre is a mean and needn't be a level. Weight in a distant band can pull a mark far out, and the centre too.", "Densities of states are of both spins, and are converged to about 5%, except beside narrow peaks and in dips. Those at the Fermi level are averaged over about 0.1 eV, so beside a steep edge they take in its tail.", "The rest of the states lies in shells that aren't named, such as most elements' outer s, or in no orbital, as between the atoms. Most metals' empty p shells aren't projected on, so their neighbours' counts and shares take in part of that weight.", "The d shell of Sc is wide enough to take in part of the neighbours' states, so its weight in the filled states and at the Fermi level can be too high.", "These states are calculated without spin–orbit coupling, which would split Ir 5d."], "values": {"filled_shells": {"Sc 3d": {"electrons_per_atom": 1.8, "centre_eV": -2.12, "lower_mark_eV": -6.5, "upper_mark_eV": -0.2}, "Pd 4d": {"electrons_per_atom": 9.2, "centre_eV": -4.67, "lower_mark_eV": -6.6, "upper_mark_eV": -2.6}, "Ir 5d": {"electrons_per_atom": 8.1, "centre_eV": -3.68, "lower_mark_eV": -6.4, "upper_mark_eV": -1.6}, "Si 3p": {"electrons_per_atom": 3.0, "centre_eV": -4.14, "lower_mark_eV": -7.5, "upper_mark_eV": -0.9}}, "states_at_the_fermi_level_per_eV_per_atom": 0.38, "mean_states_per_eV_per_atom_in_ranges_from_the_fermi_level": {"−1.5 to 0 eV": 0.44, "−0.3 to 0 eV": 0.39, "0 to 0.3 eV": 0.43, "0 to 1.5 eV": 0.47}, "shares_at_the_fermi_level_percent": {"Sc 3d": 42, "Si 3p": 27, "Pd 4d": 11, "Ir 5d": 9, "the rest": 11}, "states_at_the_fermi_level_per_eV_per_atom_of_its_element": {"Sc 3d": 0.8, "Pd 4d": 0.14, "Ir 5d": 0.34, "Si 3p": 0.25}}, "structure": {"cell": {"a": 3.912, "c": 10.401}, "sites": [["Sc", "2g", 0, 0.5, 0.241], ["Pd", "1a", 0, 0, 0], ["Pd", "2g", 0, 0.5, 0.6388], ["Ir", "1b", 0.5, 0.5, 0], ["Si", "1c", 0.5, 0.5, 0.5], ["Si", "1d", 0, 0, 0.5], ["Si", "2g", 0, 0.5, 0.8637]], "relaxed_in": "r²SCAN", "starting_structure": "a guess, made by putting other elements into a known structure and scaling its cell"}, "ground_state": {"method": "r²SCAN", "program": "our DFT code", "energy_above_hull_meV_per_atom": 75, "magnetic_order": "none"}, "notes_on_the_results": {"notes": ["Within 1.5 eV of the Fermi level the density of states, per eV and atom and averaged over about 0.1 eV, is highest (0.71) at +1.20 eV. It stays above half of that from +0.63 to +1.43 eV. Within 1.5 eV of the Fermi level it is lowest (0.28) at the upper end of that range."]}, "run_times": {"this_property": ["Our DFT code, r²SCAN single point with density of states (10 atoms, 324 k-points, 2,023-point k-mesh for the density of states): 27 s on 16 vCPUs (AMD EPYC)."]}}